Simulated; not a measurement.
{"material": "P4₂/nmc ZrO₂(001) on Pm-3m CsCl(100)", "family": "junctions of semiconductors and insulators", "design": {"substrate": "CsCl", "film": "ZrO2 P4_2/nmc", "fit": 1}, "method": "One abrupt interface between two stoichiometric slabs in vacuum, at 0 K, with the film strained to the substrate. Indices are on the axes of each space group's standard setting. Each crystal was relaxed beforehand in r²SCAN+rVV10 in VASP. The learned potential PET-MAD ranked its faces and endings, and with D3 chose the arrangement, and but for magnetic metals and some other magnets set the film's thinning and inner displacements and each slab's far face, which DFT holds as they are. r²SCAN+rVV10 in our DFT code (PAW, 480 eV, dipole correction) relaxed up to 6 Å on each side of the interface, and the same atoms of each slab alone, for up to three pairs of endings. The values are those of the pair with the highest work of separation less the cost of its two cuts, which is the potential's less what the bare slabs gain in DFT. Band edges are those of the unstrained bulk crystals in HSE06, plus any spin–orbit shift from r²SCAN in VASP, lined up by the atoms' potentials in each slab's middle, and followed to the interface along any field there.", "check_against_measurements": {"summary": "The valence offsets were compared with published measurements on 103 pairs, whatever face was measured, and the conduction offsets on 40, many of them derived from measured gaps. They were 0.91 and 0.93 eV off (root mean square). Half of the valence offsets were within 0.38 eV, but 19 missed by over 1 eV, and the worst by 3.9 eV. Sorted afterwards, those with a face that is said to be made neutral by a partly filled plane, or with a warning of a field, did no better than predicting no change, and those with a gap of over 6 eV were about 1.2 eV off. The work and the dipole are unchecked. About a fifth of the library was added after this comparison: most of its magnets, ordered alloys and semimetals, every crystal of over 24 atoms, and those with Pr, Nd or a noble gas.", "properties": {"valence offset": {"bar": "missed, with a mean error in a change of 0.92 eV, against a bar of 0.35 and 1.76 for predicting no change", "least_change_taken_as_resolved": "0.95 eV"}, "conduction offset": {"bar": "missed, with a mean error in a change of 0.70 eV, against a bar of 0.35 and 1.42 for predicting no change", "least_change_taken_as_resolved": "0.95 eV"}}}, "warnings": ["Nothing tests how far the two crystals would react in time, or whether this interface could be grown. Other faces, endings or oxygen contents can give very different values."], "caution": "Some of these results are doubtful; see the notes after them.", "substrate": {"formula": "CsCl", "space_group": "Pm-3m", "lattice_lengths_A": [4.092, 4.092, 4.092], "face": "(100)", "cells_in_the_ending": 2, "outer_planes_before_relaxing": "Cl, Cs₂ at 2.0 Å", "on_the_relaxed_bare_face": "each element's outermost atom lies at a depth of 0.0 Å for Cl and 1.6 Å for Cs", "hse06_gap_eV": 6.59, "r2scan_rvv10_gap_without_spin_orbit_coupling_eV": 5.82, "spin_orbit_coupling_included": true, "bare_ionisation_energy_eV": 8.37, "bare_electron_affinity_eV": 1.79}, "film": {"formula": "ZrO2", "space_group": "P4_2/nmc", "lattice_lengths_A": [3.596, 3.596, 5.201], "face": "(001)", "cells_in_the_ending": 1, "outer_planes_before_relaxing": "O, Zr at 1.0 Å, O at 2.1 Å, O at 2.6 Å", "on_the_relaxed_bare_face": "each element's outermost atom lies at a depth of 0.0 Å for O and 0.9 Å for Zr", "note": "The lattice lengths are the unstrained crystal's, and the bare levels the strained film's.", "hse06_gap_eV": 5.69, "r2scan_rvv10_gap_without_spin_orbit_coupling_eV": 4.58, "spin_orbit_coupling_included": true, "bare_ionisation_energy_eV": 8.84, "bare_electron_affinity_eV": 3.14}, "fit": "5 cells of ZrO₂(001) on 4 of CsCl(100), with [2-10] along [001], in 67.0 Å² and 145 atoms; the film is strained by +1.8% and +1.8% in the plane and −0.5% along its normal", "values": {"valence_offset_eV": -0.11, "conduction_offset_eV": -1.01, "work_of_separation_J_per_m2": 0.58, "shortest_distance_across_A": 2.63, "interface_dipole_eV": 0.35, "alignment": "between types I and II, as the two valence edges are nearly level"}, "standard_errors": {}, "definitions": {"valence_offset_eV": "The film's valence edge less the substrate's.", "conduction_offset_eV": "The film's conduction edge less the substrate's.", "work_of_separation_J_per_m2": "The energy to part the interface into two relaxed slabs, with the film still strained.", "shortest_distance_across_A": "The shortest distance between an atom of the substrate and one of the film.", "interface_dipole_eV": "How far joining raises the film's levels against the substrate's, from where a common vacuum level puts them."}, "search": ["the learned potential PET-MAD, with D3's dispersion, relaxed 32 placings of 2 pairs of endings, and has a work of separation of 0.58 J/m² for this one", "CsCl(100) is made neutral by a partly filled outer plane, and ends, before relaxing and in 2 cells of its face, in Cl, Cs₂ at 2.0 Å", "ZrO₂ ends, before relaxing and in one cell of its face, in O, Zr at 1.0 Å, O at 2.1 Å, O at 2.6 Å"], "other_endings": ["in the same DFT with CsCl ending in Cs, Cl₂ at 2.0 Å, which ranks 0.40 J/m² behind: valence offset −4.04 eV, conduction offset −4.93 eV, dipole +0.02 eV and work of separation 0.12 J/m², with a bare ionisation energy of 4.78 eV for CsCl and O–Cs nearest across (its joined cell's furthest atom, of Zr, moved 0.84 Å)"], "bonding": "shortest distance across 2.63 Å (Zr–Cl, the film's atom first); contacts within 1.17 times their covalent radii and 0.7 Å of both atoms' shortest: Zr–Cl 6.0 per nm² at 2.63–3.17 Å, O–Cs 9.0 per nm² at 3.07–3.50 Å", "structure": {"cell_A": [[0.0, 8.185, 0.0], [-8.185, 0.0, 0.0], [0.0, 0.0, 51.84]], "symbols": "Cl Cs Cs Cl Cl Cs Cs Cl Cl Cs Cs Cl Cl Cs Cs Cl Cl Cs Cs Cl Cl Cs Cs Cl Cl Cs Cs Cl Cl Cs Cs Cl Cl Cs Cs Cl Cl Cs Cs Cl O Zr O O Zr O O Zr O O Zr O O Zr O O Zr O O Zr O O Zr O O Zr O O Zr O O Zr O O Zr O O Zr O O Zr O O Zr O O Zr O O Zr O O Zr O O Zr O O Zr O O Zr O O Zr O O Zr O O Zr O O Zr O O Zr O O Zr O O Zr O O Zr O O Zr O O Zr O O Zr O O Zr O O Zr O O Zr O", "substrate_atoms": 40, "positions_from_the_learned_potential_A": [[-2.05, 6.14, 6.7], [-0.0, 8.18, 8.39], [-8.18, 4.1, 8.38], [-2.05, 6.14, 10.53], [-2.05, 2.05, 10.37], [0.0, 0.0, 12.48], [0.0, 4.09, 12.48], [-2.05, 6.14, 14.53], [-2.05, 2.05, 14.53], [0.0, 0.0, 16.57], [0.0, 4.09, 16.57], [-2.05, 6.14, 18.62], [-2.05, 2.05, 18.62], [0.0, 0.0, 20.67], [0.0, 4.09, 20.67], [-2.14, 6.07, 22.74], [-1.96, 2.13, 22.72], [-0.07, 7.92, 24.58], [-0.02, 4.11, 24.98], [-6.63, 1.71, 26.36], [-6.14, 2.04, 6.7], [-4.09, 4.09, 8.39], [-4.08, 0.01, 8.38], [-6.15, 2.04, 10.53], [-6.14, 6.14, 10.37], [-4.09, 4.09, 12.48], [-4.09, 0.0, 12.48], [-6.14, 2.05, 14.53], [-6.14, 6.14, 14.53], [-4.09, 4.09, 16.57], [-4.09, 0.0, 16.57], [-6.14, 2.05, 18.62], [-6.14, 6.14, 18.62], [-4.09, 4.09, 20.67], [-4.09, 0.0, 20.67], [-6.16, 2.07, 22.67], [-6.12, 6.1, 22.65], [-4.11, 4.11, 25.0], [-4.0, 0.32, 24.66], [-5.73, 6.51, 26.29], [-1.82, 7.74, 45.14], [-0.19, 0.37, 44.22], [-1.0, 2.0, 43.32], [-1.83, 7.73, 42.55], [-2.67, 1.17, 41.61], [-1.03, 1.98, 40.63], [-1.85, 7.71, 39.99], [-0.22, 0.35, 39.0], [-1.04, 1.98, 37.98], [-1.85, 7.72, 37.44], [-2.67, 1.17, 36.42], [-1.03, 1.99, 35.4], [-1.85, 7.71, 34.85], [-0.22, 0.35, 33.83], [-1.0, 2.0, 32.81], [-1.83, 7.76, 32.2], [-2.64, 1.18, 31.22], [-1.15, 2.3, 30.23], [-1.99, 8.15, 29.48], [-0.5, 1.0, 28.49], [-1.34, 2.59, 27.5], [-6.74, 1.19, 45.14], [-5.1, 2.0, 44.22], [-5.91, 3.64, 43.32], [-6.74, 1.18, 42.55], [-7.58, 2.81, 41.61], [-5.94, 3.62, 40.63], [-6.76, 1.16, 39.99], [-5.13, 1.99, 39.0], [-5.95, 3.62, 37.98], [-6.76, 1.17, 37.44], [-7.58, 2.8, 36.42], [-5.94, 3.62, 35.4], [-6.76, 1.17, 34.85], [-5.13, 1.99, 33.83], [-5.93, 3.64, 32.87], [-6.75, 1.18, 32.22], [-7.57, 2.79, 31.26], [-5.97, 3.67, 30.37], [-6.97, 1.5, 29.48], [-5.4, 2.48, 28.6], [-6.19, 4.13, 27.83], [-0.19, 4.46, 45.14], [-6.74, 5.28, 44.22], [-7.55, 6.91, 43.32], [-0.19, 4.45, 42.55], [-1.04, 6.08, 41.61], [-7.58, 6.89, 40.63], [-0.21, 4.44, 39.99], [-6.77, 5.26, 39.0], [-7.58, 6.9, 37.98], [-0.22, 4.44, 37.44], [-1.04, 6.08, 36.42], [-7.58, 6.9, 35.4], [-0.22, 4.44, 34.85], [-6.77, 5.26, 33.83], [-7.58, 6.9, 32.84], [-0.19, 4.47, 32.19], [-0.98, 6.1, 31.23], [-7.61, 7.09, 30.3], [-0.34, 4.88, 29.43], [-7.01, 5.94, 28.52], [-8.16, 7.43, 27.65], [-5.1, 6.1, 45.14], [-3.46, 6.91, 44.22], [-4.28, 0.37, 43.32], [-5.1, 6.09, 42.55], [-5.95, 7.72, 41.61], [-4.3, 0.35, 40.63], [-5.12, 6.07, 39.99], [-3.49, 6.9, 39.0], [-4.31, 0.35, 37.98], [-5.13, 6.08, 37.44], [-5.95, 7.72, 36.42], [-4.31, 0.35, 35.4], [-5.13, 6.08, 34.85], [-3.49, 6.9, 33.83], [-4.29, 0.36, 32.83], [-5.11, 6.1, 32.21], [-5.89, 7.72, 31.25], [-4.39, 0.57, 30.3], [-5.29, 6.48, 29.47], [-3.66, 7.36, 28.59], [-4.17, 0.82, 27.68], [-3.46, 2.82, 45.14], [-1.82, 3.64, 44.22], [-2.64, 5.28, 43.32], [-3.47, 2.82, 42.55], [-4.31, 4.44, 41.61], [-2.67, 5.26, 40.63], [-3.49, 2.8, 39.99], [-1.85, 3.62, 39.0], [-2.67, 5.26, 37.98], [-3.49, 2.8, 37.44], [-4.31, 4.44, 36.42], [-2.67, 5.26, 35.4], [-3.49, 2.8, 34.85], [-1.85, 3.62, 33.83], [-2.65, 5.27, 32.84], [-3.46, 2.84, 32.2], [-4.27, 4.44, 31.24], [-2.75, 5.52, 30.28], [-3.67, 3.22, 29.44], [-2.06, 4.15, 28.63], [-2.79, 5.67, 27.55]], "relaxed_positions_A": [[-2.05, 6.14, 6.7], [-0.0, 8.18, 8.39], [-8.18, 4.1, 8.38], [-2.05, 6.14, 10.53], [-2.05, 2.05, 10.37], [0.0, 0.0, 12.48], [0.0, 4.09, 12.48], [-2.05, 6.14, 14.53], [-2.05, 2.05, 14.53], [0.0, 0.0, 16.57], [0.0, 4.09, 16.57], [-2.05, 6.14, 18.62], [-2.05, 2.05, 18.62], [0.0, 0.0, 20.67], [0.0, 4.09, 20.67], [-2.15, 6.06, 22.76], [-1.95, 2.14, 22.75], [-0.08, 7.91, 24.57], [0.01, 4.1, 24.97], [-6.65, 1.67, 26.39], [-6.14, 2.04, 6.7], [-4.09, 4.09, 8.39], [-4.08, 0.01, 8.38], [-6.15, 2.04, 10.53], [-6.14, 6.14, 10.37], [-4.09, 4.09, 12.48], [-4.09, 0.0, 12.48], [-6.14, 2.05, 14.53], [-6.14, 6.14, 14.53], [-4.09, 4.09, 16.57], [-4.09, 0.0, 16.57], [-6.14, 2.05, 18.62], [-6.14, 6.14, 18.62], [-4.09, 4.09, 20.67], [-4.09, 0.0, 20.67], [-6.15, 2.08, 22.7], [-6.12, 6.1, 22.67], [-4.1, 4.11, 24.99], [-3.99, 0.31, 24.64], [-5.71, 6.52, 26.31], [-1.82, 7.75, 45.13], [-0.18, 0.38, 44.21], [-1.0, 2.02, 43.3], [-1.83, 7.74, 42.53], [-2.67, 1.18, 41.59], [-1.03, 2.0, 40.61], [-1.85, 7.73, 39.97], [-0.21, 0.36, 38.98], [-1.03, 2.0, 37.97], [-1.85, 7.73, 37.42], [-2.67, 1.18, 36.4], [-1.03, 2.0, 35.38], [-1.85, 7.73, 34.83], [-0.21, 0.36, 33.81], [-1.01, 2.01, 32.8], [-1.84, 7.77, 32.18], [-2.65, 1.19, 31.2], [-1.15, 2.3, 30.21], [-1.98, 8.14, 29.48], [-0.49, 0.99, 28.48], [-1.35, 2.57, 27.5], [-6.73, 1.2, 45.13], [-5.09, 2.02, 44.21], [-5.91, 3.66, 43.3], [-6.74, 1.2, 42.53], [-7.58, 2.82, 41.59], [-5.94, 3.63, 40.61], [-6.76, 1.18, 39.97], [-5.12, 2.0, 38.98], [-5.94, 3.64, 37.97], [-6.76, 1.18, 37.42], [-7.58, 2.82, 36.4], [-5.94, 3.64, 35.38], [-6.76, 1.18, 34.83], [-5.12, 2.0, 33.81], [-5.93, 3.64, 32.85], [-6.76, 1.19, 32.21], [-7.58, 2.8, 31.24], [-5.98, 3.69, 30.35], [-6.97, 1.49, 29.48], [-5.39, 2.46, 28.59], [-6.17, 4.12, 27.81], [-0.18, 4.48, 45.13], [-6.73, 5.29, 44.21], [-7.55, 6.93, 43.3], [-0.19, 4.47, 42.53], [-1.03, 6.1, 41.59], [-7.57, 6.91, 40.61], [-0.21, 4.45, 39.97], [-6.76, 5.28, 38.98], [-7.58, 6.91, 37.97], [-0.21, 4.46, 37.42], [-1.03, 6.09, 36.4], [-7.58, 6.91, 35.38], [-0.21, 4.45, 34.83], [-6.76, 5.28, 33.81], [-7.59, 6.91, 32.82], [-0.2, 4.48, 32.18], [-0.98, 6.11, 31.22], [-7.61, 7.09, 30.28], [-0.33, 4.86, 29.43], [-7.0, 5.92, 28.51], [-8.17, 7.39, 27.65], [-5.09, 6.11, 45.13], [-3.46, 6.93, 44.21], [-4.27, 0.38, 43.3], [-5.1, 6.11, 42.53], [-5.94, 7.73, 41.59], [-4.3, 0.36, 40.61], [-5.12, 6.09, 39.97], [-3.49, 6.91, 38.98], [-4.3, 0.36, 37.97], [-5.12, 6.09, 37.42], [-5.94, 7.73, 36.4], [-4.3, 0.36, 35.38], [-5.12, 6.09, 34.83], [-3.49, 6.91, 33.81], [-4.29, 0.37, 32.81], [-5.12, 6.11, 32.2], [-5.9, 7.74, 31.24], [-4.39, 0.58, 30.27], [-5.28, 6.47, 29.47], [-3.65, 7.35, 28.57], [-4.15, 0.83, 27.67], [-3.46, 2.84, 45.13], [-1.82, 3.65, 44.21], [-2.63, 5.29, 43.3], [-3.46, 2.83, 42.53], [-4.31, 4.46, 41.59], [-2.66, 5.27, 40.61], [-3.48, 2.81, 39.97], [-1.85, 3.64, 38.98], [-2.67, 5.27, 37.97], [-3.48, 2.82, 37.42], [-4.3, 4.46, 36.4], [-2.67, 5.27, 35.38], [-3.48, 2.82, 34.83], [-1.85, 3.64, 33.81], [-2.66, 5.28, 32.82], [-3.47, 2.85, 32.19], [-4.28, 4.45, 31.22], [-2.75, 5.52, 30.26], [-3.67, 3.22, 29.44], [-2.06, 4.14, 28.62], [-2.77, 5.68, 27.55]], "largest_force_eV_per_A": 0.047}, "notes_on_the_results": {"warnings": ["CsCl's bare levels, and so the dipole, are those of its partly filled plane, and may be far from a real surface's. So may the line-up, where the crystals hardly bond.", "The joined cell has rearranged, moving an atom of Cl in CsCl by 3.6 Å, and another search could end elsewhere."]}, "run_times": ["structure search with the learned potential PET-MAD and D3 (145 atoms): 288 s on 16 vCPUs (Intel Xeon).", "r²SCAN+rVV10 potentials and edges of a bulk crystal in our DFT code, 2 runs (2 to 6 atoms): 4 to 5 s each on 16 vCPUs (AMD EPYC).", "HSE06 band edges of a bulk crystal in our DFT code, 2 runs (2 to 6 atoms): 5 to 6 s each on 16 vCPUs (AMD EPYC).", "r²SCAN+rVV10 relaxation of a slab in our DFT code, 5 runs (40 to 145 atoms): 62 to 326 s each on 16 vCPUs (Intel Xeon).", "r²SCAN+rVV10 single point of a slab in our DFT code, 5 runs (40 to 145 atoms): 48 to 349 s each on 16 vCPUs (Intel Xeon)."]}